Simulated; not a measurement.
{"formula": "NbTe2", "space_group": "P6_3/mmc", "property": "altermagnetism and spin splitting", "method": {"name": "r²SCAN+rVV10", "program": "dft", "known_error": "Its classing of a given order agreed with a second analysis for all 137 antiferromagnets in our tests, so it is as sure as the calculated order and structure."}, "notes": ["The values leave out spin–orbit coupling.", "The remaining notes are on the crystal's structure and ground state.", "r²SCAN+rVV10 can give a metal moments that are too large, or that the real one lacks, and can choose the wrong order."], "caution": "The crystal's structure or ground state is in some doubt; see the notes after the results.", "structure": {"cell": {"a": 3.712, "c": 13.801}, "sites": [["Nb", "2b", 0, 0, 0.25], ["Te", "4f", "1/3", "2/3", 0.1185]], "relaxed_in": "r²SCAN+rVV10", "starting_structure": "a guess, made by putting other elements into a known structure and scaling its cell"}, "values": {"is_altermagnet": false, "largest_spin_moment_within_a_sphere_μB": 0.59}, "ground_state": {"method": "r²SCAN+rVV10", "program": "dft", "energy_above_hull_meV_per_atom": 0, "magnetic_order": "antiferromagnetic", "kind_of_order_is_decided_in_this_method": false}, "notes_on_the_results": {"notes": ["In the calculated order, spins are parallel out to 6.43 Å, and opposed in all of the Nb–Nb pairs at 6.90 Å and in none at 7.42 Å. The real crystal's pattern can be another.", "It isn't an altermagnet, since an inversion takes one spin's atoms to the other's, which makes the two spins' bands the same at every k-point. None of the orders that were searched is one.", "The remaining notes are on the crystal's structure and ground state.", "The magnetic order is undecided, since the lowest states are too close to rank with confidence."]}}